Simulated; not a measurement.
{"material": "Pnma YF₃(101) on P-42₁m BaTe₃(100)", "family": "junctions of semiconductors and insulators", "design": {"substrate": "BaTe3", "film": "YF3", "fit": 1}, "method": "One abrupt interface between two stoichiometric slabs in vacuum, at 0 K, with the film strained to the substrate. Indices are on the axes of each space group's standard setting. Each crystal was relaxed beforehand in r²SCAN+rVV10 in VASP. The learned potential PET-MAD ranked its faces and endings, and with D3 chose the arrangement, and but for magnetic metals and some other magnets set the film's thinning and inner displacements and each slab's far face, which DFT holds as they are. r²SCAN+rVV10 in our DFT code (PAW, 480 eV, dipole correction) relaxed up to 6 Å on each side of the interface, and the same atoms of each slab alone, for up to three pairs of endings. The values are those of the pair with the highest work of separation less the cost of its two cuts, which is the potential's less what the bare slabs gain in DFT. Band edges are those of the unstrained bulk crystals in HSE06, plus any spin–orbit shift from r²SCAN in VASP, lined up by the atoms' potentials in each slab's middle, and followed to the interface along any field there.", "check_against_measurements": {"summary": "The valence offsets were compared with published measurements on 103 pairs, whatever face was measured, and the conduction offsets on 40, many of them derived from measured gaps. They were 0.91 and 0.93 eV off (root mean square). Half of the valence offsets were within 0.38 eV, but 19 missed by over 1 eV, and the worst by 3.9 eV. Sorted afterwards, those with a face that is said to be made neutral by a partly filled plane, or with a warning of a field, did no better than predicting no change, and those with a gap of over 6 eV were about 1.2 eV off. The work and the dipole are unchecked. About a fifth of the library was added after this comparison: most of its magnets, ordered alloys and semimetals, every crystal of over 24 atoms, and those with Pr, Nd or a noble gas.", "properties": {"valence offset": {"bar": "missed, with a mean error in a change of 0.92 eV, against a bar of 0.35 and 1.76 for predicting no change", "least_change_taken_as_resolved": "0.95 eV"}, "conduction offset": {"bar": "missed, with a mean error in a change of 0.70 eV, against a bar of 0.35 and 1.42 for predicting no change", "least_change_taken_as_resolved": "0.95 eV"}}}, "warnings": ["Nothing tests how far the two crystals would react in time, or whether this interface could be grown. Other faces, endings or oxygen contents can give very different values."], "caution": "Some of these results are doubtful; see the notes after them.", "substrate": {"formula": "BaTe3", "space_group": "P-42_1m", "lattice_lengths_A": [7.971, 7.971, 4.426], "face": "(100)", "cells_in_the_ending": 1, "outer_planes_before_relaxing": "Te, BaTe at 1.6 Å", "on_the_relaxed_bare_face": "each element's outermost atom lies at a depth of 0.0 Å for Te and 2.0 Å for Ba", "hse06_gap_eV": 1.38, "r2scan_rvv10_gap_without_spin_orbit_coupling_eV": 1.07, "spin_orbit_coupling_included": true, "bare_ionisation_energy_eV": 5.68, "bare_electron_affinity_eV": 4.29}, "film": {"formula": "YF3", "space_group": "Pnma", "lattice_lengths_A": [6.37, 6.835, 4.34], "face": "(101)", "cells_in_the_ending": 1, "outer_planes_before_relaxing": "F, F at 0.6 Å, F₂ at 1.0 Å, Y at 1.3 Å (the cut goes through a plane of F₂, and leaves it partly filled, with F)", "on_the_relaxed_bare_face": "each element's outermost atom lies at a depth of 0.0 Å for F and 1.3 Å for Y", "note": "The lattice lengths are the unstrained crystal's, and the bare levels the strained film's.", "hse06_gap_eV": 10.31, "r2scan_rvv10_gap_without_spin_orbit_coupling_eV": 8.72, "spin_orbit_coupling_included": true, "bare_ionisation_energy_eV": 10.86, "bare_electron_affinity_eV": 0.54}, "fit": "2 cells of YF₃(101) on 3 of BaTe₃(100), with [10-1] along [010], in 105.8 Å² and 264 atoms; the film is strained by +3.4% and −2.9% in the plane and −0.1% along its normal", "values": {"valence_offset_eV": -6.45, "conduction_offset_eV": 2.48, "work_of_separation_J_per_m2": 0.5, "shortest_distance_across_A": 2.59, "interface_dipole_eV": -1.27, "alignment": "straddling (type I), with the lower conduction edge in BaTe₃ and the higher valence edge in BaTe₃"}, "standard_errors": {}, "definitions": {"valence_offset_eV": "The film's valence edge less the substrate's.", "conduction_offset_eV": "The film's conduction edge less the substrate's.", "work_of_separation_J_per_m2": "The energy to part the interface into two relaxed slabs, with the film still strained.", "shortest_distance_across_A": "The shortest distance between an atom of the substrate and one of the film.", "interface_dipole_eV": "How far joining raises the film's levels against the substrate's, from where a common vacuum level puts them."}, "search": ["the learned potential PET-MAD, with D3's dispersion, relaxed 32 placings, and has a work of separation of 0.59 J/m² for this one", "BaTe₃ ends, before relaxing and in one cell of its face, in Te, BaTe at 1.6 Å", "YF₃ ends, before relaxing and in one cell of its face, in F, F at 0.6 Å, F₂ at 1.0 Å, Y at 1.3 Å (the cut goes through a plane of F₂, and leaves it partly filled, with F)"], "other_endings": [], "bonding": "shortest distance across 2.59 Å (F–Ba, the film's atom first); contacts within 1.17 times their covalent radii and 0.7 Å of both atoms' shortest: F–Ba 4.7 per nm² at 2.59–2.78 Å, Y–Te 3.8 per nm² at 3.00–3.82 Å", "structure": {"cell_A": [[0.0, 7.971, 0.0], [-13.279, 0.0, 0.0], [0.0, 0.0, 60.48]], "symbols": "Te Ba Te Te Te Ba Te Te Te Ba Te Te Te Ba Te Te Te Ba Te Te Te Ba Te Te Te Ba Te Te Te Ba Te Te Te Ba Te Te Te Ba Te Te Te Ba Te Te Te Ba Te Te Te Ba Te Te Te Ba Te Te Te Ba Te Te Te Ba Te Te Te Ba Te Te Te Ba Te Te F F F F Y Y F F F F Y Y F F F F F F F F Y Y F F F F Y Y F F F F F F F F Y Y F F F F Y Y F F F F F F F F Y Y F F F F Y Y F F F F F F F F Y Y F F F F Y Y F F F F F F F F Y Y F F F F Y Y F F F F F F F F Y Y F F F F Y Y F F F F F F F F Y Y F F F F Y Y F F F F F F F F Y Y F F F F Y Y F F F F F F F F Y Y F F F F Y Y F F F F F F F F Y Y F F F F Y Y F F F F F F F F Y Y F F F F Y Y F F F F", "substrate_atoms": 72, "positions_from_the_learned_potential_A": [[-6.67, 1.98, 7.14], [-8.85, 3.97, 9.14], [-4.92, 0.34, 8.57], [-6.6, 6.57, 10.2], [-6.63, 2.36, 11.26], [-8.85, 0.0, 12.81], [-8.32, 3.99, 12.81], [-6.66, 5.59, 14.41], [-6.62, 1.6, 15.2], [-8.85, 3.99, 16.8], [-4.96, 0.0, 16.8], [-6.62, 6.37, 18.4], [-6.66, 2.38, 19.18], [-8.85, 0.0, 20.78], [-8.32, 3.99, 20.78], [-6.66, 5.59, 22.38], [-6.62, 1.6, 23.17], [-8.85, 3.99, 24.77], [-4.96, 0.0, 24.77], [-6.7, 6.38, 26.24], [-6.53, 2.22, 27.37], [-8.89, 0.66, 29.84], [-8.3, 4.0, 28.64], [-6.67, 5.89, 29.89], [-2.25, 1.98, 7.14], [-4.42, 3.97, 9.14], [-0.5, 0.34, 8.57], [-2.17, 6.57, 10.2], [-2.2, 2.36, 11.26], [-4.43, 0.0, 12.81], [-3.89, 3.99, 12.81], [-2.23, 5.59, 14.41], [-2.2, 1.6, 15.2], [-4.43, 3.99, 16.8], [-0.54, 0.0, 16.8], [-2.2, 6.37, 18.4], [-2.23, 2.38, 19.18], [-4.43, 0.0, 20.78], [-3.89, 3.99, 20.78], [-2.23, 5.59, 22.38], [-2.2, 1.6, 23.17], [-4.43, 3.99, 24.77], [-0.54, 0.0, 24.77], [-2.28, 6.4, 26.3], [-2.19, 2.46, 27.33], [-4.25, 0.89, 29.89], [-3.9, 4.23, 28.77], [-2.29, 5.99, 30.32], [-11.1, 1.98, 7.14], [-13.28, 3.97, 9.14], [-9.35, 0.34, 8.57], [-11.03, 6.57, 10.2], [-11.06, 2.36, 11.26], [0.0, 0.0, 12.81], [-12.74, 3.99, 12.81], [-11.08, 5.59, 14.41], [-11.05, 1.6, 15.2], [0.0, 3.99, 16.8], [-9.39, 0.0, 16.8], [-11.05, 6.37, 18.4], [-11.08, 2.38, 19.18], [0.0, 0.0, 20.78], [-12.74, 3.99, 20.78], [-11.08, 5.59, 22.38], [-11.05, 1.6, 23.17], [0.0, 3.99, 24.77], [-9.39, 0.0, 24.77], [-11.03, 6.31, 26.31], [-10.99, 2.3, 27.26], [-13.25, 7.83, 28.48], [-12.71, 4.02, 28.66], [-11.03, 5.68, 30.26], [-3.29, 7.82, 53.34], [-3.29, 3.68, 52.73], [-5.3, 5.47, 52.57], [-7.91, 5.47, 52.56], [-3.29, 1.62, 52.04], [-3.29, 5.92, 51.87], [-5.4, 2.27, 51.76], [-7.81, 2.27, 51.76], [-4.65, 7.84, 51.25], [-1.93, 7.84, 51.25], [-6.61, 4.33, 51.21], [-6.61, 0.67, 50.58], [-4.53, 4.51, 50.38], [-2.04, 4.51, 50.37], [-6.61, 6.32, 49.97], [-3.29, 1.95, 49.84], [-6.61, 2.72, 49.43], [-3.29, 6.47, 49.12], [-5.37, 0.3, 48.76], [-7.85, 0.3, 48.76], [-3.29, 4.25, 48.51], [-3.29, 0.55, 47.98], [-5.38, 4.83, 47.96], [-7.84, 4.83, 47.96], [-4.53, 2.45, 47.61], [-2.04, 2.45, 47.61], [-6.61, 6.73, 47.57], [-6.61, 3.1, 47.08], [-4.54, 7.01, 46.77], [-2.04, 7.01, 46.77], [-6.61, 0.84, 46.36], [-3.29, 4.55, 46.22], [-6.61, 5.26, 45.76], [-3.29, 1.0, 45.61], [-5.36, 2.8, 45.2], [-7.86, 2.8, 45.21], [-3.29, 6.71, 44.9], [-3.29, 3.08, 44.41], [-5.36, 7.36, 44.37], [-7.85, 7.36, 44.37], [-4.53, 4.98, 44.03], [-2.04, 4.97, 44.03], [-6.61, 1.28, 43.98], [-6.61, 5.63, 43.5], [-4.54, 1.57, 43.19], [-2.04, 1.56, 43.19], [-6.61, 3.37, 42.78], [-3.29, 7.08, 42.64], [-6.61, 7.78, 42.17], [-3.29, 3.53, 42.03], [-5.36, 5.33, 41.62], [-7.86, 5.33, 41.62], [-3.29, 1.26, 41.31], [-3.29, 5.61, 40.83], [-5.36, 1.92, 40.78], [-7.85, 1.92, 40.78], [-4.53, 7.5, 40.45], [-2.04, 7.5, 40.45], [-6.61, 3.81, 40.4], [-6.61, 0.19, 39.92], [-4.54, 4.09, 39.61], [-2.04, 4.09, 39.61], [-6.61, 5.89, 39.2], [-3.29, 1.63, 39.06], [-6.61, 2.34, 38.59], [-3.29, 6.05, 38.45], [-5.36, 7.86, 38.04], [-7.86, 7.85, 38.04], [-3.29, 3.79, 37.73], [-3.29, 0.15, 37.28], [-5.36, 4.43, 37.17], [-7.85, 4.43, 37.18], [-4.52, 2.04, 36.85], [-2.09, 2.03, 36.83], [-6.61, 6.33, 36.86], [-6.61, 2.64, 36.38], [-4.57, 6.66, 35.94], [-2.06, 6.65, 35.97], [-6.61, 0.44, 35.53], [-3.34, 4.24, 35.44], [-6.62, 5.01, 35.01], [-3.31, 0.6, 34.75], [-5.37, 2.51, 34.5], [-7.86, 2.5, 34.48], [-3.26, 6.33, 34.12], [-3.25, 2.68, 33.75], [-5.3, 7.0, 33.25], [-7.95, 7.0, 33.26], [-4.45, 4.59, 33.07], [-2.0, 4.64, 33.31], [-6.61, 1.05, 33.18], [-6.62, 5.09, 32.83], [-4.54, 1.46, 32.39], [-2.07, 1.71, 32.15], [-6.6, 3.08, 32.16], [-6.57, 0.62, 31.01], [-9.93, 7.82, 53.34], [-9.93, 3.68, 52.73], [-11.94, 5.47, 52.57], [-1.27, 5.47, 52.56], [-9.93, 1.62, 52.04], [-9.93, 5.92, 51.87], [-12.04, 2.27, 51.76], [-1.17, 2.27, 51.76], [-11.29, 7.84, 51.25], [-8.57, 7.84, 51.25], [-13.25, 4.33, 51.21], [-13.25, 0.67, 50.58], [-11.17, 4.51, 50.38], [-8.68, 4.51, 50.37], [-13.25, 6.32, 49.97], [-9.93, 1.95, 49.84], [-13.25, 2.72, 49.43], [-9.93, 6.47, 49.12], [-12.01, 0.3, 48.76], [-1.21, 0.3, 48.76], [-9.93, 4.25, 48.51], [-9.93, 0.55, 47.98], [-12.02, 4.83, 47.96], [-1.2, 4.83, 47.96], [-11.17, 2.45, 47.61], [-8.68, 2.45, 47.61], [-13.25, 6.73, 47.57], [-13.25, 3.1, 47.08], [-11.18, 7.01, 46.77], [-8.68, 7.01, 46.77], [-13.25, 0.84, 46.36], [-9.93, 4.55, 46.22], [-13.25, 5.26, 45.76], [-9.93, 1.0, 45.61], [-12.0, 2.8, 45.2], [-1.22, 2.8, 45.21], [-9.93, 6.71, 44.9], [-9.93, 3.08, 44.41], [-12.0, 7.36, 44.37], [-1.21, 7.36, 44.37], [-11.17, 4.98, 44.03], [-8.68, 4.97, 44.03], [-13.25, 1.28, 43.98], [-13.25, 5.63, 43.5], [-11.18, 1.57, 43.19], [-8.68, 1.56, 43.19], [-13.25, 3.37, 42.78], [-9.93, 7.08, 42.64], [-13.25, 7.78, 42.17], [-9.93, 3.53, 42.03], [-12.0, 5.33, 41.62], [-1.22, 5.33, 41.62], [-9.93, 1.26, 41.31], [-9.93, 5.61, 40.83], [-12.0, 1.92, 40.78], [-1.21, 1.92, 40.78], [-11.17, 7.5, 40.45], [-8.68, 7.5, 40.45], [-13.25, 3.81, 40.4], [-13.25, 0.19, 39.92], [-11.18, 4.09, 39.61], [-8.68, 4.09, 39.61], [-13.25, 5.89, 39.2], [-9.93, 1.63, 39.06], [-13.25, 2.34, 38.59], [-9.93, 6.05, 38.45], [-12.0, 7.86, 38.04], [-1.22, 7.85, 38.04], [-9.93, 3.79, 37.73], [-9.93, 0.15, 37.29], [-12.0, 4.39, 37.1], [-1.21, 4.39, 37.1], [-11.13, 2.03, 36.83], [-8.69, 2.04, 36.85], [-13.25, 6.32, 36.82], [-13.25, 2.54, 36.36], [-11.16, 6.65, 35.99], [-8.65, 6.66, 35.96], [-13.25, 0.38, 35.7], [-9.86, 4.23, 35.44], [-13.25, 5.22, 34.87], [-9.89, 0.6, 34.74], [-12.01, 2.38, 34.47], [-1.19, 2.39, 34.47], [-9.95, 6.31, 34.17], [-9.97, 2.67, 33.7], [-11.87, 7.16, 33.25], [-1.3, 7.17, 33.26], [-11.21, 4.63, 33.34], [-8.77, 4.59, 33.06], [-13.26, 1.21, 32.85], [-13.24, 5.36, 32.66], [-11.17, 1.67, 32.14], [-8.67, 1.45, 32.32], [-13.25, 3.3, 32.11], [-0.03, 0.28, 30.94]], "relaxed_positions_A": [[-6.67, 1.98, 7.14], [-8.85, 3.97, 9.14], [-4.92, 0.34, 8.57], [-6.6, 6.57, 10.2], [-6.63, 2.36, 11.26], [-8.85, 0.0, 12.81], [-8.32, 3.99, 12.81], [-6.66, 5.59, 14.41], [-6.62, 1.6, 15.2], [-8.85, 3.99, 16.8], [-4.96, 0.0, 16.8], [-6.62, 6.37, 18.4], [-6.66, 2.38, 19.18], [-8.85, 0.0, 20.78], [-8.32, 3.99, 20.78], [-6.66, 5.59, 22.38], [-6.62, 1.6, 23.17], [-8.85, 3.99, 24.77], [-4.96, 0.0, 24.77], [-6.7, 6.41, 26.27], [-6.56, 2.26, 27.35], [-8.84, 0.53, 29.66], [-8.37, 3.95, 28.68], [-6.61, 5.78, 29.9], [-2.25, 1.98, 7.14], [-4.42, 3.97, 9.14], [-0.5, 0.34, 8.57], [-2.17, 6.57, 10.2], [-2.2, 2.36, 11.26], [-4.43, 0.0, 12.81], [-3.89, 3.99, 12.81], [-2.23, 5.59, 14.41], [-2.2, 1.6, 15.2], [-4.43, 3.99, 16.8], [-0.54, 0.0, 16.8], [-2.2, 6.37, 18.4], [-2.23, 2.38, 19.18], [-4.43, 0.0, 20.78], [-3.89, 3.99, 20.78], [-2.23, 5.59, 22.38], [-2.2, 1.6, 23.17], [-4.43, 3.99, 24.77], [-0.54, 0.0, 24.77], [-2.27, 6.41, 26.33], [-2.14, 2.45, 27.42], [-4.32, 0.76, 29.76], [-3.96, 4.14, 28.83], [-2.36, 5.92, 30.38], [-11.1, 1.98, 7.14], [-13.28, 3.97, 9.14], [-9.35, 0.34, 8.57], [-11.03, 6.57, 10.2], [-11.06, 2.36, 11.26], [0.0, 0.0, 12.81], [-12.74, 3.99, 12.81], [-11.08, 5.59, 14.41], [-11.05, 1.6, 15.2], [0.0, 3.99, 16.8], [-9.39, 0.0, 16.8], [-11.05, 6.37, 18.4], [-11.08, 2.38, 19.18], [0.0, 0.0, 20.78], [-12.74, 3.99, 20.78], [-11.08, 5.59, 22.38], [-11.05, 1.6, 23.17], [0.0, 3.99, 24.77], [-9.39, 0.0, 24.77], [-11.0, 6.32, 26.34], [-11.02, 2.3, 27.3], [-13.25, 7.75, 28.51], [-12.76, 3.94, 28.77], [-10.98, 5.65, 30.3], [-3.3, 7.78, 53.31], [-3.3, 3.64, 52.7], [-5.31, 5.43, 52.54], [-7.92, 5.43, 52.53], [-3.3, 1.57, 52.01], [-3.3, 5.88, 51.84], [-5.41, 2.23, 51.73], [-7.82, 2.23, 51.73], [-4.66, 7.8, 51.22], [-1.94, 7.8, 51.22], [-6.62, 4.29, 51.18], [-6.62, 0.63, 50.55], [-4.54, 4.47, 50.35], [-2.05, 4.47, 50.34], [-6.62, 6.28, 49.94], [-3.3, 1.91, 49.8], [-6.62, 2.68, 49.4], [-3.3, 6.43, 49.09], [-5.38, 0.26, 48.73], [-7.86, 0.26, 48.73], [-3.3, 4.21, 48.48], [-3.3, 0.51, 47.95], [-5.38, 4.79, 47.92], [-7.85, 4.79, 47.92], [-4.54, 2.41, 47.58], [-2.05, 2.41, 47.58], [-6.62, 6.69, 47.54], [-6.62, 3.06, 47.05], [-4.54, 6.97, 46.74], [-2.05, 6.97, 46.74], [-6.62, 0.8, 46.33], [-3.3, 4.51, 46.19], [-6.62, 5.22, 45.73], [-3.3, 0.96, 45.58], [-5.37, 2.76, 45.17], [-7.87, 2.76, 45.18], [-3.3, 6.67, 44.87], [-3.3, 3.04, 44.38], [-5.37, 7.32, 44.34], [-7.86, 7.32, 44.33], [-4.54, 4.94, 44.0], [-2.05, 4.93, 44.0], [-6.62, 1.24, 43.95], [-6.62, 5.59, 43.47], [-4.54, 1.52, 43.16], [-2.05, 1.52, 43.16], [-6.62, 3.33, 42.75], [-3.3, 7.04, 42.61], [-6.62, 7.74, 42.14], [-3.3, 3.49, 42.0], [-5.37, 5.29, 41.59], [-7.87, 5.29, 41.59], [-3.3, 1.22, 41.28], [-3.3, 5.57, 40.8], [-5.37, 1.88, 40.75], [-7.86, 1.88, 40.75], [-4.54, 7.46, 40.42], [-2.05, 7.46, 40.42], [-6.62, 3.77, 40.37], [-6.62, 0.15, 39.89], [-4.54, 4.05, 39.58], [-2.05, 4.05, 39.58], [-6.62, 5.85, 39.17], [-3.3, 1.59, 39.02], [-6.62, 2.3, 38.56], [-3.3, 6.01, 38.42], [-5.37, 7.82, 38.01], [-7.87, 7.81, 38.01], [-3.3, 3.75, 37.7], [-3.3, 0.12, 37.2], [-5.37, 4.4, 37.17], [-7.86, 4.4, 37.18], [-4.54, 2.01, 36.84], [-2.09, 2.0, 36.83], [-6.61, 6.3, 36.81], [-6.62, 2.64, 36.33], [-4.58, 6.61, 35.91], [-2.08, 6.6, 35.95], [-6.62, 0.4, 35.56], [-3.36, 4.16, 35.45], [-6.63, 4.93, 35.01], [-3.33, 0.57, 34.76], [-5.37, 2.44, 34.48], [-7.88, 2.43, 34.47], [-3.27, 6.29, 34.07], [-3.27, 2.64, 33.68], [-5.32, 6.95, 33.25], [-7.95, 6.95, 33.27], [-4.48, 4.55, 33.11], [-2.01, 4.6, 33.34], [-6.63, 1.0, 33.13], [-6.63, 5.05, 32.81], [-4.55, 1.4, 32.34], [-2.06, 1.65, 32.14], [-6.63, 3.03, 32.19], [-6.6, 0.6, 30.98], [-9.94, 7.78, 53.31], [-9.93, 3.64, 52.7], [-11.95, 5.43, 52.54], [-1.28, 5.43, 52.53], [-9.94, 1.57, 52.01], [-9.94, 5.88, 51.84], [-12.05, 2.23, 51.73], [-1.18, 2.23, 51.73], [-11.3, 7.8, 51.22], [-8.58, 7.8, 51.22], [-13.26, 4.29, 51.18], [-13.26, 0.63, 50.55], [-11.18, 4.47, 50.35], [-8.69, 4.47, 50.34], [-13.26, 6.28, 49.94], [-9.94, 1.91, 49.8], [-13.26, 2.68, 49.4], [-9.94, 6.43, 49.09], [-12.02, 0.26, 48.73], [-1.22, 0.26, 48.73], [-9.94, 4.21, 48.48], [-9.94, 0.51, 47.95], [-12.02, 4.79, 47.92], [-1.21, 4.79, 47.92], [-11.18, 2.41, 47.58], [-8.69, 2.41, 47.58], [-13.26, 6.69, 47.54], [-13.26, 3.06, 47.05], [-11.18, 6.97, 46.74], [-8.69, 6.97, 46.74], [-13.26, 0.8, 46.33], [-9.94, 4.51, 46.19], [-13.26, 5.22, 45.73], [-9.94, 0.96, 45.58], [-12.01, 2.76, 45.17], [-1.23, 2.76, 45.18], [-9.94, 6.67, 44.87], [-9.94, 3.04, 44.38], [-12.01, 7.32, 44.34], [-1.22, 7.32, 44.33], [-11.18, 4.94, 44.0], [-8.69, 4.93, 44.0], [-13.26, 1.24, 43.95], [-13.26, 5.59, 43.47], [-11.18, 1.52, 43.16], [-8.69, 1.52, 43.16], [-13.26, 3.33, 42.75], [-9.94, 7.04, 42.61], [-13.26, 7.74, 42.14], [-9.94, 3.49, 42.0], [-12.01, 5.29, 41.59], [-1.23, 5.29, 41.59], [-9.94, 1.22, 41.28], [-9.94, 5.57, 40.8], [-12.01, 1.88, 40.75], [-1.22, 1.88, 40.75], [-11.18, 7.46, 40.42], [-8.69, 7.46, 40.42], [-13.26, 3.77, 40.37], [-13.26, 0.15, 39.89], [-11.18, 4.05, 39.58], [-8.69, 4.05, 39.58], [-13.26, 5.85, 39.17], [-9.94, 1.59, 39.02], [-13.26, 2.3, 38.56], [-9.94, 6.01, 38.42], [-12.01, 7.82, 38.01], [-1.23, 7.81, 38.01], [-9.94, 3.75, 37.7], [-9.94, 0.12, 37.22], [-12.01, 4.37, 37.1], [-1.22, 4.37, 37.1], [-11.15, 2.0, 36.84], [-8.69, 2.01, 36.85], [-13.26, 6.3, 36.77], [-13.26, 2.55, 36.32], [-11.17, 6.6, 35.97], [-8.66, 6.6, 35.94], [-13.26, 0.37, 35.73], [-9.87, 4.16, 35.44], [-13.25, 5.15, 34.87], [-9.91, 0.56, 34.77], [-12.01, 2.32, 34.46], [-1.22, 2.33, 34.47], [-9.96, 6.26, 34.13], [-9.98, 2.62, 33.65], [-11.89, 7.13, 33.33], [-1.31, 7.14, 33.34], [-11.23, 4.58, 33.36], [-8.78, 4.54, 33.1], [-13.27, 1.17, 32.84], [-13.24, 5.36, 32.62], [-11.21, 1.62, 32.14], [-8.7, 1.37, 32.3], [-13.27, 3.28, 32.18], [-0.05, -0.0, 31.08]], "largest_force_eV_per_A": 0.065}, "notes_on_the_results": {"warnings": ["YF₃'s bare levels, and so the dipole, are those of its partly filled plane, and may be far from a real surface's. So may the line-up, where the crystals hardly bond.", "The joined cell has rearranged, moving an atom of Ba in BaTe₃ by 1.3 Å and an atom of F in YF₃ by 1.3 Å, and another search could end elsewhere.", "The crystals have begun to react or mix, and the values include that. These atoms have lost at least half of their shortest bonds to their own crystal, and are bonded to the other: 1 F of YF₃ (from Y to Ba)."]}, "run_times": ["structure search with the learned potential PET-MAD and D3 (264 atoms): 1,423 s on 16 vCPUs (AMD EPYC).", "r²SCAN+rVV10 potentials and edges of a bulk crystal in our DFT code, 2 runs (8 to 16 atoms): 5 to 6 s each on 16 vCPUs (AMD EPYC).", "HSE06 band edges of a bulk crystal in our DFT code, 2 runs (8 to 16 atoms): 9 to 32 s each on 16 vCPUs (Intel Xeon).", "r²SCAN+rVV10 relaxation of a slab in our DFT code, 3 runs (72 to 264 atoms): 100 to 1,833 s each on 16 vCPUs (AMD EPYC, Intel Xeon).", "r²SCAN+rVV10 single point of a slab in our DFT code (264 atoms): 403 s on 60 vCPUs (Intel Xeon).", "r²SCAN+rVV10 single point of a slab in our DFT code, 2 runs (72 to 192 atoms): 95 to 108 s each on 16 vCPUs (AMD EPYC)."]}